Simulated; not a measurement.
{"film": "amorphous Ga–Zn oxide (Ga:Zn = 5:1)", "defect": "one H in an oxygen vacancy", "series": "Single H atoms in oxygen vacancies in amorphous Ga–Zn oxide (Ga:Zn = 5:1), from site to site", "method": "Plane-wave PAW DFT in our DFT code, at the one k-point (¼, ¼, ¼) and at the film's own fixed lattice. r²SCAN found the structures, with the middle of a smooth cutoff at 330 eV in the searches and then at 540 eV. HSE06, DD-PBE0 and HISS are single points at those structures, at 510 eV. DD-PBE0 has 1/ε∞ = 0.309 of exact exchange, by the film's calculated ε∞, and HISS is a double range-separated hybrid. An even number of electrons was relaxed without spin, and then tested for a lower magnetic state in r²SCAN, but in the hybrids only at saddles with a narrow gap. \"HSE06, relaxed\" is no single point, but has each structure converged again in HSE06. At each charge DFT relaxed starting structures about the site, and for a full shell that stayed there a learned potential proposed more. The lowest form at the site was taken, which needn't be the lowest in the cell. Where hops were searched, it then settled, step by step, into any lower minimum that it reaches with its electrons kept, either over less than 0.2 eV or, if that minimum is no hop away, by a way no higher than its lowest hop. Values are for the settled form unless they say otherwise. Only forms with the H on metal were searched, and a hydroxyl beside trapped electrons may lie lower. Further electrons count as the defect's if a metal within 4.2 Å of the H has a good share of them, so their trap may be a new bond beside it. Some starts at −1 moved metals or an O by 1 to 3 Å to make room for one, and how fast such a form arises is unknown. The learned potential followed up only the first round of those starts, and only where that gave a new or lower form. A hop moves an O or H by over 1.5 Å to another site, or changes what an H is bonded to. It keeps any trapped electrons at every minimum and saddle on its way, and in r²SCAN has a barrier back of at least 0.15 eV. Its barrier is r²SCAN's highest saddle over the start, with no zero-point energy or correction for images. Where it has several, those within 0.1 eV of that one were tested too, and some lower ones, as where its prefactor is large. Its rate adds the waiting time over any of them that lengthens the wait by a quarter or more in some method. An untested one may still be the slowest. A rate is along that one way, and counts no time in any minimum but the start. A hop's end may fall further. A single hop may be undone, so these aren't the activation energies of diffusion. Climbing-image nudged elastic bands (NEBs) ran towards the likeliest neighbouring minima. A saddle was sought at each hump, and any that converged was relaxed down both sides, until saddles, or NEBs with no hump, joined the two ends, or a few rounds had run. The lowest hops found are given, with each sort of end in turn. Rates are from harmonic transition-state theory with quantum modes and no thermal expansion, times Skodje and Truhlar's tunnelling factor for a parabolic barrier. A prefactor is one saddle's rate divided by exp(−barrier/kT), so it includes the zero-point energy, which the barrier leaves out. Every method's rate has r²SCAN's prefactor, in which any other mode within 15 cm⁻¹ of zero counts as 15. The modes are the whole cell's, at the lower cutoff. Structures and charges are r²SCAN's. In, Ga and Zn count as bonded to O within 2.65, 2.35 and 2.5 Å, and to H within 2.45, 2.2 and 2.25. A bond to O is broken or made if it passes that by 0.15 Å on both sides. Coordinates are in Å from the O, the vacant site, the H or the middle of two H.", "film's_making": "The film is modelled by 8 cubic, periodic and stoichiometric cells of 174 atoms, with no surface and no hydrogen of their own. A learned potential cooled each from a melt, at 10 K/ps from 1,900 to 700 K, at no pressure. r²SCAN relaxed the cells to zero pressure, though a cube keeps a shear stress of about 1 GPa, and aged them: it put a vacancy (neutral, and +2) or a proton at each O, or a hydride beside each metal atom, relaxed, undid that and relaxed again, and kept any form that was over 0.04 eV lower with no O–O or metal–metal bond. A wider search can still find lower ones. A sputtered or ALD film isn't made so, and its structure may differ.", "known_errors": "At 34 sites r²SCAN's search was repeated with twice the effort and another seed. Of their 50 lowest barriers, 37 stayed within 0.05 eV. The rest moved by a median of 24%, and three several-fold, mostly as the defect began in another form. At the full cutoff and with opposite finite differences, 12 hops' r²SCAN prefactors moved by 0.08 of a decade (root mean square; 20%), but the harmonic approximation itself wasn't tested. Converged again in cells eight times as large, in r²SCAN at the lower cutoff, 61 barriers moved by 0.10 eV (root mean square; 12% of their mean), and most where the defect rearranges the film widely. Nine more had saddles whose filled level lay over r²SCAN's conduction edge or within 0.3 eV of it, and at least four of those ionised. Even with their electrons kept at the defect, the nine fell by 25% on average (17% in HSE06 at those structures), and two by over 75%. At the same structures, 31 r²SCAN barriers differed in VASP by 0.05 eV (root mean square; 6%). Against the RPA at the same structures, 36 barriers of defects with H were on average 12% lower in r²SCAN, and 7 to 8% in HSE06 and DD-PBE0, while HISS's scattered by 12%. For 24 of bare vacancies, the root mean square difference was 5% in HSE06 and DD-PBE0, 10% in r²SCAN and 14% in HISS.", "lab_check": "We found no measured barrier or rate that is known to be this defect's, so these values are unchecked. Models of films' anneals and transistors' drift that were built on like calculations have missed their tests against measurements.", "cell": {"atoms": "Ga60 Zn12 O102", "side_Å": 12.89, "film's_density_g/cm³": 5.2}, "site": "cell 2, site 115 (Ga3), an O that was chosen at random, apart from its cell's others", "charges": [{"charge": "+1", "start": {"vacant_O_site_in_the_perfect_film": {"its_metals_(and_how_many_O_each_has)": "Ga at 1.85 Å (4 O), Ga at 1.86 Å (4 O), Ga at 1.97 Å (4 O)", "Bader_charge_e": -1.32, "electron's_potential_energy_over_the_mean_at_O_eV": -0.26}, "hydrogen_is": "H on metal", "hydrogen": [{"nearest_O_Å": 2.604, "its_metals": "Ga at 1.55 Å (3 O)", "Bader_charge_e": -0.39}]}, "search": "36 relaxations at neighbouring places, 24 NEBs and 31 saddles", "hops": [{"hop": "from H on metal to a hydroxyl", "saddles_on_the_way": 2, "H_moves_Å": [1.68], "film's_change": {"furthest_move": "Ga by 0.93 Å", "move_over_0.5_Å": "1 Ga, 1 Zn and 1 O", "bonds_broken": "2 Ga–O", "bonds_made": "1 Zn–O"}, "saddle": {"its_unstable_mode_moves_most": "H", "hydrogen": [{"nearest_O_Å": 1.383, "next_O_Å": 2.66, "between_those_O_Å": 2.77, "nearest_O's_metals": "Ga at 1.86 Å (4 O), Ga at 2.03 Å (5 O), Ga at 2.20 Å (5 O)", "its_metals": "Ga at 1.88 Å (3 O), Ga at 2.02 Å (3 O)", "Bader_charge_e": 0.02}], "atoms_within_3.5_Å_of_the_moving_H_xyz": "H 0.00 0.00 0.00; O -1.31 -0.44 0.03; Ga 0.72 1.30 1.16; Ga 1.91 -0.31 -0.56; Ga -1.43 -1.02 -1.73; O -0.99 1.66 1.82; Ga -2.23 1.51 0.49; O 2.08 -1.84 0.43; O 0.91 0.23 2.67; O -1.19 2.49 -0.67; Ga -1.57 -2.10 1.17; O -1.58 0.52 -2.73; O -0.22 -2.01 -2.63; O 2.32 -0.28 -2.35; O -0.94 -3.17 -0.37; O -2.01 -0.88 2.58; O 3.31 0.73 0.19; Zn 2.22 -1.09 2.38; Ga -0.82 0.43 3.33; O 1.38 3.02 1.07", "imaginary_wavenumber_cm⁻¹": 1216}, "end": {"hydrogen_is": "a hydroxyl", "hydrogen": [{"nearest_O_Å": 0.986, "next_O_Å": 2.46, "between_those_O_Å": 2.78, "nearest_O's_metals": "Ga at 1.87 Å (4 O), Ga at 2.04 Å (5 O)", "Bader_charge_e": 0.54}], "trapped_electrons": {"of_the_highest_filled_level": "Ga with 3 O has 17% (and gains 0.64 e), Ga with 3 O has 17% (and gains 0.58 e)", "closest_of_those_metals": "Ga–Ga at 2.49 Å, against 3.05 in the perfect film"}}, "end_over_the_start_eV": {"r²SCAN": 0.6, "HSE06": 0.56, "DD-PBE0": 0.6, "HISS": 0.65, "HSE06, relaxed": 0.55}, "barrier_eV": {"r²SCAN": 1.14, "HSE06": 1.19, "DD-PBE0": 1.27, "HISS": 1.38, "HSE06, relaxed": 1.19}, "barrier's_range_across_methods": {"eV": 0.25, "percent_of_their_mean": 20}, "repeats": [{"method": "Exact exchange with RPA correlation in our DFT code, on r²SCAN's orbitals, with a screening cutoff of 200 eV and at the same k-point and structures. The program warns of so coarse a mesh, but in one InGaZnO₄ cell a 2×2×2 one moved a level and two barriers by under 0.01 eV (about 1% of a barrier).", "barrier_eV": 1.37}], "zero-point_change_eV": -0.09, "rates": {"100 °C": {"prefactor_THz": 870.0, "log10_of_the_rate_per_second": {"r²SCAN": -0.4, "HSE06": -1.2, "DD-PBE0": -2.2, "HISS": -3.7, "HSE06, relaxed": -1.1}, "range_in_decades": 3.3, "H's_rate_over_D's": 3.8}, "250 °C": {"prefactor_THz": 280.0, "log10_of_the_rate_per_second": {"r²SCAN": 3.5, "HSE06": 3.0, "DD-PBE0": 2.2, "HISS": 1.1, "HSE06, relaxed": 3.0}, "range_in_decades": 2.4, "H's_rate_over_D's": 2.3}, "400 °C": {"prefactor_THz": 180.0, "log10_of_the_rate_per_second": {"r²SCAN": 5.7, "HSE06": 5.3, "DD-PBE0": 4.7, "HISS": 3.9, "HSE06, relaxed": 5.3}, "range_in_decades": 1.8, "H's_rate_over_D's": 1.9}}}, {"hop": "from H on metal to a hydroxyl", "saddles_on_the_way": 2, "H_moves_Å": [1.8], "film's_change": {"furthest_move": "Ga by 0.98 Å", "move_over_0.5_Å": "1 Ga, 1 Zn and 1 O", "bonds_broken": "1 Ga–O", "bonds_made": "1 Zn–O"}, "saddle": {"its_unstable_mode_moves_most": "H", "hydrogen": [{"nearest_O_Å": 1.458, "its_metals": "Ga at 1.80 Å (3 O)", "Bader_charge_e": 0.05}], "atoms_within_3.5_Å_of_the_moving_H_xyz": "H 0.00 0.00 0.00; O -1.11 0.93 -0.17; Ga 0.60 0.02 1.70; Ga 1.78 -1.53 -0.08; Ga -2.35 0.01 1.02; O -1.73 -1.81 0.58; O -1.13 0.34 2.36; O 1.26 1.76 1.63; Ga -1.73 0.96 -1.94; O 2.23 1.38 -1.35; O -1.72 -0.87 -2.23; Zn -0.46 2.88 0.77; Ga -1.57 -2.38 -1.16; O 2.19 -1.54 -1.86; Zn 2.94 1.42 0.40; O 3.20 -0.55 0.69; Ga 0.95 2.53 -2.01; O 0.77 -1.09 3.17; O -0.41 1.77 -2.94", "imaginary_wavenumber_cm⁻¹": 1304}, "end": {"hydrogen_is": "a hydroxyl", "hydrogen": [{"nearest_O_Å": 0.981, "next_O_Å": 2.62, "between_those_O_Å": 2.77, "nearest_O's_metals": "Ga at 1.92 Å (4 O), Ga at 2.01 Å (5 O), Zn at 2.42 Å (5 O)", "Bader_charge_e": 0.55}], "trapped_electrons": {"of_the_highest_filled_level": "Ga with 3 O has 19% (and gains 0.68 e), Ga with 3 O has 18% (and gains 0.56 e)", "closest_of_those_metals": "Ga–Ga at 2.47 Å, against 3.05 in the perfect film"}}, "end_over_the_start_eV": {"r²SCAN": 0.52, "HSE06": 0.51, "DD-PBE0": 0.58, "HISS": 0.7, "HSE06, relaxed": 0.51}, "barrier_eV": {"r²SCAN": 1.45, "HSE06": 1.54, "DD-PBE0": 1.64, "HISS": 1.8, "HSE06, relaxed": 1.54}, "barrier's_range_across_methods": {"eV": 0.35, "percent_of_their_mean": 22}, "zero-point_change_eV": -0.1, "rates": {"100 °C": {"prefactor_THz": 2000.0, "log10_of_the_rate_per_second": {"r²SCAN": -4.3, "HSE06": -5.5, "DD-PBE0": -6.8, "HISS": -9.0, "HSE06, relaxed": -5.5}, "range_in_decades": 4.7, "H's_rate_over_D's": 4.4}, "250 °C": {"prefactor_THz": 510.0, "log10_of_the_rate_per_second": {"r²SCAN": 0.8, "HSE06": -0.1, "DD-PBE0": -1.1, "HISS": -2.6, "HSE06, relaxed": -0.1}, "range_in_decades": 3.3, "H's_rate_over_D's": 2.3}, "400 °C": {"prefactor_THz": 310.0, "log10_of_the_rate_per_second": {"r²SCAN": 3.6, "HSE06": 3.0, "DD-PBE0": 2.2, "HISS": 1.1, "HSE06, relaxed": 3.0}, "range_in_decades": 2.6, "H's_rate_over_D's": 1.9}}}, {"hop": "H moves among the metals", "saddles_on_the_way": 2, "H_moves_Å": [2.81], "film's_change": {"furthest_move": "O by 1.28 Å", "move_over_0.5_Å": "7 O, 4 Ga and 1 Zn", "bonds_broken": "2 Ga–O", "bonds_made": "3 Ga–O and 1 Zn–O"}, "saddle": {"its_unstable_mode_moves_most": "H", "hydrogen": [{"nearest_O_Å": 2.391, "its_metals": "Ga at 1.54 Å (4 O)", "Bader_charge_e": -0.41}], "atoms_within_3.5_Å_of_the_moving_H_xyz": "H 0.00 0.00 0.00; Ga 1.43 0.57 -0.07; Ga -2.02 0.57 -0.99; O -1.69 -1.66 0.31; O -2.09 1.06 0.77; O -1.15 -0.52 -2.13; O 2.02 -0.14 1.56; O 1.35 1.29 -1.82; Ga -1.06 -2.21 -1.39; Ga -2.21 -0.51 1.90; Ga -0.31 -2.69 1.40; O 1.88 2.35 0.81; O 0.24 -3.11 -0.39; O -0.75 -1.38 2.75; Zn 0.45 0.07 -3.18", "imaginary_wavenumber_cm⁻¹": 113}, "end": {"hydrogen_is": "H on metal", "hydrogen": [{"nearest_O_Å": 2.378, "its_metals": "Ga at 1.53 Å (4 O)", "Bader_charge_e": -0.38}]}, "end_over_the_start_eV": {"r²SCAN": 1.57, "HSE06": 1.57, "DD-PBE0": 1.54, "HISS": 1.52, "HSE06, relaxed": 1.57}, "barrier_eV": {"r²SCAN": 1.75, "HSE06": 1.74, "DD-PBE0": 1.72, "HISS": 1.69, "HSE06, relaxed": 1.74}, "barrier's_range_across_methods": {"eV": 0.06, "percent_of_their_mean": 4}, "zero-point_change_eV": 0.02, "rates": {"100 °C": {"prefactor_THz": 9.7, "log10_of_the_rate_per_second": {"r²SCAN": -10.7, "HSE06": -10.5, "DD-PBE0": -10.2, "HISS": -9.8, "HSE06, relaxed": -10.5}, "range_in_decades": 0.8, "H's_rate_over_D's": 1.0}, "250 °C": {"prefactor_THz": 12.0, "log10_of_the_rate_per_second": {"r²SCAN": -3.8, "HSE06": -3.7, "DD-PBE0": -3.4, "HISS": -3.2, "HSE06, relaxed": -3.7}, "range_in_decades": 0.6, "H's_rate_over_D's": 1.0}, "400 °C": {"prefactor_THz": 14.0, "log10_of_the_rate_per_second": {"r²SCAN": 0.0, "HSE06": 0.1, "DD-PBE0": 0.3, "HISS": 0.5, "HSE06, relaxed": 0.1}, "range_in_decades": 0.5, "H's_rate_over_D's": 1.0}}}]}], "note_on_the_runs": "A run of rough relaxations has up to four, with the time of all and the steps of the longest.", "run_times": ["rough r²SCAN relaxations of a search, in our DFT code, 9 runs (174 atoms): 523 to 1,005 s each on 4 vCPUs (AMD EPYC, Intel Xeon).", "rough r²SCAN bands, with their saddles and descents, in our DFT code, 24 runs (174 atoms): 251 to 3,813 s each on 4 vCPUs (AMD EPYC, Intel Xeon).", "r²SCAN saddle search and single point, in our DFT code, 3 runs (174 atoms): 404 to 457 s each on 8 vCPUs (Intel Xeon).", "single points in HSE06, DD-PBE0, HISS, with the search for lower states, in our DFT code, 6 runs (174 atoms): 840 to 2,268 s each on 16 vCPUs (AMD EPYC, Intel Xeon).", "HSE06 saddle search and single point, in our DFT code, 3 runs (174 atoms): 1,040 to 1,268 s each on 16 vCPUs (Intel Xeon).", "r²SCAN relaxation and single point, in our DFT code, 3 runs (174 atoms): 173 to 480 s each on 8 vCPUs (AMD EPYC, Intel Xeon).", "HSE06 relaxation and single point, in our DFT code, 3 runs (174 atoms): 440 to 1,265 s each on 16 vCPUs (AMD EPYC, Intel Xeon).", "the whole cell's rough r²SCAN force constants, by finite differences, in our DFT code, 4 runs (174 atoms): 175 to 200 s each on one H100.", "single point with r²SCAN, then the RPA, in our DFT code, 2 runs (174 atoms): 88 to 90 s each on one H100."]}